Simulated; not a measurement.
{"formula": "Cu2WTe4", "space_group": "P-42m", "property": "effective masses", "method": {"name": "r²SCAN+rVV10 without spin–orbit coupling or phonons, as the bare bands' conductivity masses, averaged over each edge's carriers at 300 K", "program": "The DFT code and BoltzTraP2 26.3.1", "known_error": "In our tests against HSE06 with spin–orbit coupling, r²SCAN's mean masses were 8% off for the electrons of 12 semiconductors and 13% off for the holes of nine, which were mostly too light."}, "notes": ["A carrier's mass is the harmonic mean over directions.", "The distance to the next band is the least at one k-point, among the states within 0.1 eV of the edge.", "Spin–orbit coupling on its heavy atoms can change the masses markedly.", "The remaining notes are on the crystal's structure and ground state.", "r²SCAN+rVV10 puts Cu's and Ag's filled d levels too high, so such a compound's gap is typically 0.6 to 1.1 eV too narrow, and can close."], "structure": {"cell": {"a": 5.734, "c": 6.03}, "sites": [["Cu", "2e", 0.5, 0, 0], ["W", "1a", 0, 0, 0], ["Te", "4n", 0.2499, 0.2499, 0.2611]], "relaxed_in": "r²SCAN+rVV10", "starting_structure": "a guess, made by putting other elements into another crystal's structure, and relaxing or resizing it with learned potentials"}, "values": {"electron_mass_mₑ": 1.0, "electron_masses_by_direction_mₑ": {"in the ab plane": 1.3, "along c": 0.7}, "electron_density_of_states_mass_mₑ": 1.7, "effective_density_of_conduction_states_at_300_K_per_cm3": 5.5e+19, "conduction_bottom_at": "X", "distance_to_the_next_conduction_band_eV": 0.53, "hole_mass_mₑ": 0.61, "hole_masses_by_direction_mₑ": {"in the ab plane": 0.42, "along c": 4.8}, "hole_density_of_states_mass_mₑ": 1.0, "effective_density_of_valence_states_at_300_K_per_cm3": 2.7e+19, "valence_top_at": "A", "distance_to_the_next_valence_band_eV": 0.04}, "ground_state": {"method": "r²SCAN+rVV10", "program": "dft", "energy_above_hull_meV_per_atom": 45, "magnetic_order": "none"}, "notes_on_the_results": {"notes": ["The remaining notes are on the crystal's structure and ground state.", "Another structure of this formula, one built by analogy with a form of Cu₂WSe₄, in space group I-42m, lies 10 meV per atom below the crystal."]}, "run_times": {"this_property": ["r²SCAN+rVV10 single point with band energies (7 atoms, 108 k-points, bands at 36 k-points): 16 s on 4 vCPUs (AMD EPYC).", "r²SCAN+rVV10 single point with band energies, 5 runs (7 atoms, 108 k-points): from 10 s (bands at 184 k-points) to 23 s (bands at 320 k-points) on 16 vCPUs (AMD EPYC), summing to 70 s.", "BoltzTraP2, band interpolation and Boltzmann transport (7 atoms, 5 bands, 545 irreducible k-points): 17 s on 4 vCPUs (AMD EPYC).", "Together these used 21 vCPU-minutes."]}}